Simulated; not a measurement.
{"formula": "Y4IrInGe4", "space_group": "C2/m", "property": "orbital make-up of the electronic states", "method": {"name": "r²SCAN, with Löwdin's projections of the states", "program": "our DFT code", "known_error": "In our tests on 61 crystals, our DFT code and VASP agreed within 0.05 eV on a centre and 1 point on a share nine times in ten, but another choice of orbitals often changes a share by 10 to 60% of itself, and typically moves a centre by 0.1 eV, or by 0.3 for an early metal's d and 0.7 for a metal's p."}, "notes": ["Our DFT code projects the states on free atoms' orbitals, made orthogonal by Löwdin's method, and our own script averages over energy, so counts and shares are approximate.", "A shell's centre is the mean energy of the middle 80% of its filled states, over all its element's atoms, and its marks are the means around their 10% and 90% points. Its count includes its share of the bonds, so a formally empty shell has one too.", "Energies are from the Fermi level, and states are counted down to −12 eV, or −17 for Y 4d, In 5s, In 5p, Ge 4s and Ge 4p. A shell may have gaps between its marks, so its centre is a mean and needn't be a level. Weight in a distant band can pull a mark far out, and the centre too.", "Densities of states are of both spins, and are converged to about 5%, except beside narrow peaks and in dips. Those at the Fermi level are averaged over about 0.1 eV, so beside a steep edge they take in its tail.", "The rest of the states lies in shells that aren't named, such as most elements' outer s, or in no orbital, as between the atoms. Most metals' empty p shells aren't projected on, so their neighbours' counts and shares take in part of that weight.", "The d shell of Y is wide enough to take in part of the neighbours' states, so its weight in the filled states and at the Fermi level can be too high.", "These states are calculated without spin–orbit coupling, which would split In 5p and Ir 5d."], "values": {"filled_shells": {"Y 4d": {"electrons_per_atom": 2.1, "centre_eV": -2.53, "lower_mark_eV": -7.7, "upper_mark_eV": -0.4}, "Ir 5d": {"electrons_per_atom": 8.1, "centre_eV": -3.13, "lower_mark_eV": -5.2, "upper_mark_eV": -1.3}, "In 5s": {"electrons_per_atom": 1.1, "centre_eV": -6.17, "lower_mark_eV": -9.4, "upper_mark_eV": -2.3}, "In 5p": {"electrons_per_atom": 2.1, "centre_eV": -3.26, "lower_mark_eV": -8.8, "upper_mark_eV": -1.0}, "Ge 4s": {"electrons_per_atom": 1.3, "centre_eV": -9.14, "lower_mark_eV": -10.8, "upper_mark_eV": -5.0}, "Ge 4p": {"electrons_per_atom": 2.9, "centre_eV": -3.18, "lower_mark_eV": -6.3, "upper_mark_eV": -1.2}}, "states_at_the_fermi_level_per_eV_per_atom": 0.27, "mean_states_per_eV_per_atom_in_ranges_from_the_fermi_level": {"−1.5 to 0 eV": 0.43, "−0.3 to 0 eV": 0.34, "0 to 0.3 eV": 0.31, "0 to 1.5 eV": 0.48}, "shares_at_the_fermi_level_percent": {"Y 4d": 61, "Ge 4p": 15, "Ir 5d": 10, "In 5p": 5, "Ge 4s": 2, "In 5s": 1, "the rest": 6}, "states_at_the_fermi_level_per_eV_per_atom_of_its_element": {"Y 4d": 0.42, "Ir 5d": 0.26, "In 5s": 0.02, "In 5p": 0.14, "Ge 4s": 0.011, "Ge 4p": 0.1}}, "structure": {"cell": {"a": 20.257, "b": 4.258, "c": 10.3, "beta": 104.82}, "sites": [["Y", "4i", 0.2784, 0, 0.1569], ["Y", "4i", 0.3719, 0, 0.5064], ["Y", "4i", 0.3725, 0, 0.8592], ["Y", "4i", 0.4576, 0, 0.2254], ["Ir", "4i", 0.241, 0, 0.607], ["In", "2a", 0, 0, 0], ["In", "2c", 0, 0, 0.5], ["Ge", "4i", 0.0623, 0, 0.2818], ["Ge", "4i", 0.1333, 0, 0.6906], ["Ge", "4i", 0.1462, 0, 0.9539], ["Ge", "4i", 0.1954, 0, 0.3514]], "relaxed_in": "r²SCAN", "starting_structure": "a guess, made by putting other elements into another crystal's structure, and relaxing or resizing it with learned potentials"}, "ground_state": {"method": "r²SCAN", "program": "our DFT code", "energy_above_hull_meV_per_atom": 0, "magnetic_order": "none"}, "notes_on_the_results": {"notes": ["Within 1.5 eV of the Fermi level the density of states, per eV and atom and averaged over about 0.1 eV, is highest (0.70) at the lower end of that range. Within 1.5 eV of the Fermi level it is lowest (0.26) at +0.05 eV."]}, "run_times": {"this_property": ["Our DFT code, r²SCAN single point with density of states (20 atoms, 324 k-points, 1,792-point k-mesh for the density of states): 13 min on 16 vCPUs (Intel Xeon)."]}}